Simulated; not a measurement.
{"formula": "WRh2Pt6", "space_group": "P4_2/mnm", "property": "magnetic ground state among collinear orders", "method": {"name": "r²SCAN", "program": "dft", "known_error": "On metals with no moment on V to Ni or in an f shell in our tests, it told rightly whether a magnet has a net moment or is an antiferromagnet in 4 of 7, gave moments to 7 of 18 that have no magnetic order, and made weak magnets' moments several times too large. Its competing phases and elements may have used any of our builds. Put on one zero, their energies agreed within 0.13 meV per atom in nine of ten, but about one magnetic run in fifty ended in another state."}, "notes": ["The values leave out spin–orbit coupling."], "values": {"magnetic_order": "none", "kind_of_order_is_decided_in_this_method": true, "net_moment_μB_per_formula_unit": 0.0}, "structure": {"cell": {"a": 8.314, "c": 3.883}, "sites": [["W", "2a", 0, 0, 0], ["Rh", "4f", 0.3412, 0.3412, 0], ["Pt", "4g", 0.3386, 0.6614, 0], ["Pt", "8i", -0.0003, 0.3278, 0]], "relaxed_in": "r²SCAN", "starting_structure": "a guess, made by putting other elements into another crystal's structure, and relaxing or resizing it with learned potentials"}, "ground_state": {"method": "r²SCAN", "program": "dft", "energy_above_hull_meV_per_atom": 0}, "notes_on_the_results": {"notes": ["No lower state came from starting with parallel or opposed spins. The first, coarse run had moments, which died in the relaxation."]}}